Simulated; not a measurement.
{"material": "Cmcm KCuO₂(010) on I-42d CuInSe₂(110)", "family": "junctions of semiconductors and insulators", "design": {"substrate": "CuInSe2", "film": "KCuO2", "fit": 1}, "method": "One abrupt interface between two stoichiometric slabs in vacuum, at 0 K, with the film strained to the substrate. Indices are on the axes of each space group's standard setting. Each crystal was relaxed beforehand in r²SCAN+rVV10 in VASP. The learned potential PET-MAD ranked its faces and endings, and with D3 chose the arrangement, and but for magnetic metals and some other magnets set the film's thinning and inner displacements and each slab's far face, which DFT holds as they are. r²SCAN+rVV10 in our DFT code (PAW, 480 eV, dipole correction) relaxed up to 6 Å on each side of the interface, and the same atoms of each slab alone, for up to three pairs of endings. The values are those of the pair with the highest work of separation less the cost of its two cuts, which is the potential's less what the bare slabs gain in DFT. Band edges are those of the unstrained bulk crystals in HSE06, plus any spin–orbit shift from r²SCAN in VASP, lined up by the atoms' potentials in each slab's middle, and followed to the interface along any field there.", "check_against_measurements": {"summary": "The valence offsets were compared with published measurements on 103 pairs, whatever face was measured, and the conduction offsets on 40, many of them derived from measured gaps. They were 0.91 and 0.93 eV off (root mean square). Half of the valence offsets were within 0.38 eV, but 19 missed by over 1 eV, and the worst by 3.9 eV. Sorted afterwards, those with a face that is said to be made neutral by a partly filled plane, or with a warning of a field, did no better than predicting no change, and those with a gap of over 6 eV were about 1.2 eV off. The work and the dipole are unchecked. About a fifth of the library was added after this comparison: most of its magnets, ordered alloys and semimetals, every crystal of over 24 atoms, and those with Pr, Nd or a noble gas.", "properties": {"valence offset": {"bar": "missed, with a mean error in a change of 0.92 eV, against a bar of 0.35 and 1.76 for predicting no change", "least_change_taken_as_resolved": "0.95 eV"}, "conduction offset": {"bar": "missed, with a mean error in a change of 0.70 eV, against a bar of 0.35 and 1.42 for predicting no change", "least_change_taken_as_resolved": "0.95 eV"}}}, "known_limit": "Our DFT code often warns that a k-mesh, which is shifted off Γ, lacks the crystal's symmetry. For 107 bulk crystals with that warning, the HSE06 gaps were within 0.1 eV of VASP's. Its effect on the slabs is untested.", "warnings": ["Nothing tests how far the two crystals would react in time, or whether this interface could be grown. Other faces, endings or oxygen contents can give very different values."], "caution": "Some of these results are doubtful; see the notes after them.", "substrate": {"formula": "CuInSe2", "space_group": "I-42d", "lattice_lengths_A": [5.786, 5.786, 11.613], "face": "(110)", "cells_in_the_ending": 1, "outer_planes_before_relaxing": "CuInSe₂, CuInSe₂ at 2.2 Å", "on_the_relaxed_bare_face": "each element's outermost atom lies at a depth of 0.0 Å for Se, 0.9 Å for In and 0.9 Å for Cu", "hse06_gap_eV": 0.74, "r2scan_rvv10_gap_without_spin_orbit_coupling_eV": 0.03, "spin_orbit_coupling_included": true, "bare_ionisation_energy_eV": 5.55, "bare_electron_affinity_eV": 4.81}, "film": {"formula": "KCuO2", "space_group": "Cmcm", "lattice_lengths_A": [4.301, 11.591, 5.406], "face": "(010)", "cells_in_the_ending": 1, "outer_planes_before_relaxing": "K, O₂ at 1.1 Å, Cu₂ at 2.3 Å", "on_the_relaxed_bare_face": "each element's outermost atom lies at a depth of 0.0 Å for K, 0.9 Å for O and 2.0 Å for Cu", "note": "The lattice lengths are the unstrained crystal's, and the bare levels the strained film's.", "hse06_gap_eV": 2.94, "r2scan_rvv10_gap_without_spin_orbit_coupling_eV": 1.23, "spin_orbit_coupling_included": true, "bare_ionisation_energy_eV": 4.48, "bare_electron_affinity_eV": 1.54}, "fit": "4 cells of KCuO₂(010) on 2 of CuInSe₂(110), with [101] along [1-11], in 95.0 Å² and 216 atoms; the film is strained by +4.8% and −2.5% in the plane and −0.5% along its normal", "values": {"valence_offset_eV": 0.0, "conduction_offset_eV": 2.2, "work_of_separation_J_per_m2": 0.16, "shortest_distance_across_A": 3.31, "interface_dipole_eV": -1.07, "alignment": "between types I and II, as the two valence edges are nearly level"}, "standard_errors": {"valence_offset_eV": 0.2, "conduction_offset_eV": 0.2, "interface_dipole_eV": 0.2}, "definitions": {"valence_offset_eV": "The film's valence edge less the substrate's.", "conduction_offset_eV": "The film's conduction edge less the substrate's.", "work_of_separation_J_per_m2": "The energy to part the interface into two relaxed slabs, with the film still strained.", "shortest_distance_across_A": "The shortest distance between an atom of the substrate and one of the film.", "interface_dipole_eV": "How far joining raises the film's levels against the substrate's, from where a common vacuum level puts them.", "standard_errors": "Rough allowances for tied endings, a field in a slab, charge in r²SCAN's bands or a semimetal's gap on the k-mesh. They aren't statistical, and leave out the method's own error."}, "search": ["the learned potential PET-MAD, with D3's dispersion, relaxed 32 placings, and has a work of separation of 0.28 J/m² for this one", "CuInSe₂ ends, before relaxing and in one cell of its face, in CuInSe₂, CuInSe₂ at 2.2 Å", "KCuO₂ ends, before relaxing and in one cell of its face, in K, O₂ at 1.1 Å, Cu₂ at 2.3 Å"], "other_endings": [], "bonding": "shortest distance across 3.31 Å (K–Se, the film's atom first); contacts within 1.17 times their covalent radii and 0.7 Å of both atoms' shortest: K–Se 5.3 per nm² at 3.31–3.74 Å, K–Cu 1.1 per nm² at 3.64 Å, K–In 1.1 per nm² at 3.84 Å", "structure": {"cell_A": [[7.103, 0.0, 0.0], [2.323, 13.378, 0.0], [0.0, 0.0, 60.48]], "symbols": "Se Cu In Se Se Cu In Se Se Cu In Se Se Cu In Se Se Cu In Se Se Cu In Se Se Cu In Se Se Cu In Se Se Cu In Se Se Cu In Se Se Cu In Se Se Cu In Se Se Cu In Se Se Cu In Se Se Cu In Se Se Cu In Se Se Cu In Se Se Cu In Se Se Cu In Se Se Cu In Se Se Cu In Se Se Cu In Se K O O Cu Cu O O K K O O Cu Cu O O K K O O Cu Cu O O K K O O Cu Cu O O K K O O Cu Cu O O K K O O Cu Cu O O K K O O Cu Cu O O K K O O Cu Cu O O K K O O Cu Cu O O K K O O Cu Cu O O K K O O Cu Cu O O K K O O Cu Cu O O K K O O Cu Cu O O K K O O Cu Cu O O K K O O Cu Cu O O K K O O Cu Cu O O K", "substrate_atoms": 88, "positions_from_the_learned_potential_A": [[4.72, 4.08, 7.9], [2.67, 3.07, 8.62], [2.8, 13.2, 8.61], [2.55, 0.93, 7.74], [1.19, 4.34, 9.95], [3.31, 0.13, 9.84], [5.92, 3.27, 10.05], [5.73, 0.69, 10.18], [2.28, 0.76, 11.95], [9.42, 13.37, 12.06], [2.36, 3.38, 12.07], [4.8, 4.27, 12.21], [5.99, 0.94, 14.0], [5.91, 3.34, 14.12], [3.55, -0.0, 14.12], [1.1, 4.08, 14.24], [4.65, 4.08, 16.04], [2.36, 3.34, 16.17], [0.0, 0.0, 16.17], [2.44, 0.94, 16.29], [1.24, 4.28, 18.09], [3.55, 0.0, 18.21], [5.91, 3.34, 18.21], [5.85, 0.74, 18.33], [2.29, 0.74, 20.13], [0.0, 0.0, 20.26], [2.36, 3.34, 20.26], [4.79, 4.28, 20.38], [5.99, 0.94, 22.18], [5.91, 3.34, 22.3], [3.55, -0.0, 22.3], [1.1, 4.08, 22.43], [4.66, 4.09, 24.2], [2.36, 3.37, 24.39], [9.38, 13.34, 24.33], [2.37, 0.95, 24.45], [1.29, 4.47, 26.25], [3.32, 0.29, 26.57], [6.07, 3.36, 26.28], [5.74, 0.78, 26.45], [2.2, 0.69, 28.65], [2.57, 13.12, 27.8], [2.76, 2.94, 27.69], [4.9, 4.14, 28.48], [2.33, 10.77, 7.9], [7.38, 9.76, 8.62], [5.19, 6.52, 8.61], [7.27, 7.62, 7.74], [5.91, 11.03, 9.95], [8.02, 6.82, 9.84], [3.53, 9.95, 10.05], [3.34, 7.38, 10.18], [7.0, 7.45, 11.95], [4.7, 6.68, 12.06], [7.07, 10.07, 12.07], [2.41, 10.96, 12.21], [3.6, 7.63, 14.0], [3.52, 10.03, 14.12], [8.26, 6.69, 14.12], [5.81, 10.77, 14.24], [2.26, 10.77, 16.04], [7.07, 10.03, 16.17], [4.71, 6.69, 16.17], [7.15, 7.63, 16.29], [5.95, 10.97, 18.09], [8.26, 6.69, 18.21], [3.52, 10.03, 18.21], [3.46, 7.42, 18.33], [7.01, 7.42, 20.13], [4.71, 6.69, 20.26], [7.07, 10.03, 20.26], [2.4, 10.97, 20.38], [3.6, 7.63, 22.18], [3.52, 10.03, 22.3], [8.26, 6.69, 22.3], [5.81, 10.77, 22.43], [2.25, 10.74, 24.22], [7.05, 10.05, 24.42], [4.67, 6.7, 24.35], [7.12, 7.63, 24.48], [5.9, 11.17, 26.23], [8.08, 6.96, 26.61], [3.58, 10.06, 26.38], [3.42, 7.45, 26.52], [7.03, 7.36, 28.72], [5.11, 6.41, 27.8], [7.35, 9.61, 27.65], [2.34, 10.89, 28.52], [5.0, 9.16, 52.74], [7.49, 8.33, 51.91], [5.5, 6.65, 51.91], [5.59, 12.52, 50.71], [6.49, 7.5, 50.64], [7.55, 8.34, 49.45], [2.45, 10.01, 49.45], [7.07, 10.84, 48.43], [6.49, 7.5, 47.2], [6.02, 10.0, 46.17], [4.0, 8.34, 46.16], [7.07, 10.85, 44.96], [5.0, 9.18, 44.9], [6.06, 10.02, 43.7], [8.07, 11.68, 43.7], [8.55, 9.18, 42.67], [5.0, 9.17, 41.43], [7.5, 8.33, 40.4], [5.49, 6.67, 40.4], [5.58, 12.52, 39.19], [6.49, 7.51, 39.14], [7.54, 8.35, 37.93], [2.46, 10.01, 37.93], [7.07, 10.85, 36.9], [6.49, 7.49, 35.65], [6.0, 10.02, 34.66], [4.0, 8.35, 34.67], [7.09, 10.83, 33.46], [5.01, 9.17, 33.4], [6.09, 9.99, 32.21], [8.1, 11.64, 32.2], [5.61, 12.55, 31.35], [9.14, 12.51, 52.74], [4.52, 11.68, 51.91], [2.53, 9.99, 51.91], [7.4, 2.48, 50.71], [3.52, 10.84, 50.64], [4.58, 11.69, 49.45], [6.58, 13.35, 49.45], [1.78, 0.81, 48.43], [3.52, 10.85, 47.2], [3.05, 13.34, 46.17], [8.13, 11.69, 46.16], [1.78, 0.82, 44.96], [9.14, 12.52, 44.9], [3.09, 13.37, 43.7], [2.78, 1.65, 43.7], [5.58, 12.52, 42.67], [9.13, 12.52, 41.43], [4.53, 11.67, 40.4], [2.52, 10.01, 40.4], [7.39, 2.49, 39.19], [3.52, 10.85, 39.14], [4.57, 11.7, 37.93], [6.59, 13.36, 37.93], [1.77, 0.82, 36.9], [3.52, 10.85, 35.66], [3.01, 13.37, 34.65], [8.14, 11.68, 34.65], [1.74, 0.85, 33.46], [9.14, 12.52, 33.39], [3.08, 13.38, 32.2], [2.74, 1.69, 32.21], [7.3, 2.43, 31.16], [3.84, 2.47, 52.74], [6.33, 1.64, 51.91], [6.66, 13.34, 51.91], [4.43, 5.83, 50.71], [5.33, 0.81, 50.64], [6.39, 1.65, 49.45], [1.29, 3.32, 49.45], [5.91, 4.16, 48.43], [5.33, 0.81, 47.2], [4.85, 3.31, 46.17], [2.84, 1.65, 46.16], [5.91, 4.16, 44.96], [3.84, 2.49, 44.9], [4.9, 3.34, 43.7], [6.91, 4.99, 43.7], [7.39, 2.49, 42.67], [3.84, 2.48, 41.43], [6.34, 1.64, 40.4], [6.65, 13.36, 40.4], [4.42, 5.83, 39.19], [5.33, 0.82, 39.14], [6.38, 1.66, 37.93], [1.29, 3.32, 37.93], [5.9, 4.16, 36.9], [5.32, 0.82, 35.65], [4.83, 3.32, 34.65], [2.82, 1.67, 34.65], [5.92, 4.13, 33.46], [3.82, 2.5, 33.39], [4.91, 3.31, 32.2], [6.95, 4.94, 32.21], [4.49, 5.87, 31.29], [7.97, 5.82, 52.74], [3.36, 4.99, 51.91], [1.37, 3.3, 51.91], [8.56, 9.17, 50.71], [2.36, 4.15, 50.64], [3.42, 5.0, 49.45], [5.42, 6.66, 49.45], [2.94, 7.5, 48.43], [2.36, 4.16, 47.2], [1.88, 6.66, 46.17], [6.97, 5.0, 46.16], [2.94, 7.51, 44.96], [7.97, 5.83, 44.9], [1.93, 6.68, 43.7], [3.94, 8.34, 43.7], [4.42, 5.83, 42.67], [7.97, 5.83, 41.43], [3.37, 4.98, 40.4], [1.35, 3.33, 40.4], [8.55, 9.18, 39.19], [2.36, 4.16, 39.14], [3.41, 5.01, 37.93], [5.43, 6.67, 37.93], [2.93, 7.5, 36.9], [2.36, 4.16, 35.66], [1.87, 6.66, 34.67], [6.98, 4.99, 34.66], [2.96, 7.48, 33.48], [8.0, 5.8, 33.4], [1.99, 6.61, 32.23], [3.96, 8.31, 32.23], [8.57, 9.1, 31.3]], "relaxed_positions_A": [[4.72, 4.08, 7.9], [2.67, 3.07, 8.62], [2.8, 13.2, 8.61], [2.55, 0.93, 7.74], [1.19, 4.34, 9.95], [3.31, 0.13, 9.84], [5.92, 3.27, 10.05], [5.73, 0.69, 10.18], [2.28, 0.76, 11.95], [9.42, 13.37, 12.06], [2.36, 3.38, 12.07], [4.8, 4.27, 12.21], [5.99, 0.94, 14.0], [5.91, 3.34, 14.12], [3.55, 0.0, 14.12], [1.1, 4.08, 14.24], [4.65, 4.08, 16.04], [2.36, 3.34, 16.17], [0.0, 0.0, 16.17], [2.44, 0.94, 16.29], [1.24, 4.28, 18.09], [3.55, 0.0, 18.21], [5.91, 3.34, 18.21], [5.85, 0.74, 18.33], [2.29, 0.74, 20.13], [0.0, 0.0, 20.26], [2.36, 3.34, 20.26], [4.79, 4.28, 20.38], [5.99, 0.94, 22.18], [5.91, 3.34, 22.3], [3.55, 0.0, 22.3], [1.1, 4.08, 22.43], [4.66, 4.09, 24.2], [2.36, 3.37, 24.36], [9.39, 13.35, 24.34], [2.39, 0.95, 24.46], [1.28, 4.42, 26.25], [3.33, 0.22, 26.59], [6.02, 3.37, 26.31], [5.72, 0.77, 26.44], [2.21, 0.64, 28.64], [2.54, 13.16, 27.82], [2.72, 2.94, 27.81], [4.88, 4.17, 28.5], [2.33, 10.77, 7.9], [7.38, 9.76, 8.62], [5.19, 6.52, 8.61], [7.27, 7.62, 7.74], [5.91, 11.03, 9.95], [8.02, 6.82, 9.84], [3.53, 9.95, 10.05], [3.34, 7.38, 10.18], [7.0, 7.45, 11.95], [4.7, 6.68, 12.06], [7.07, 10.07, 12.07], [2.41, 10.96, 12.21], [3.6, 7.63, 14.0], [3.52, 10.03, 14.12], [8.26, 6.69, 14.12], [5.81, 10.77, 14.24], [2.26, 10.77, 16.04], [7.07, 10.03, 16.17], [4.71, 6.69, 16.17], [7.15, 7.63, 16.29], [5.95, 10.97, 18.09], [8.26, 6.69, 18.21], [3.52, 10.03, 18.21], [3.46, 7.42, 18.33], [7.01, 7.42, 20.13], [4.71, 6.69, 20.26], [7.07, 10.03, 20.26], [2.4, 10.97, 20.38], [3.6, 7.63, 22.18], [3.52, 10.03, 22.3], [8.26, 6.69, 22.3], [5.81, 10.77, 22.43], [2.26, 10.74, 24.23], [7.05, 10.05, 24.39], [4.69, 6.7, 24.36], [7.13, 7.63, 24.49], [5.9, 11.12, 26.24], [8.08, 6.89, 26.62], [3.54, 10.06, 26.42], [3.4, 7.44, 26.51], [7.05, 7.3, 28.72], [5.09, 6.44, 27.81], [7.31, 9.62, 27.79], [2.32, 10.92, 28.55], [5.01, 9.15, 52.76], [7.5, 8.32, 51.92], [5.51, 6.64, 51.92], [5.6, 12.51, 50.72], [6.5, 7.49, 50.66], [7.56, 8.34, 49.46], [2.46, 10.0, 49.46], [7.08, 10.84, 48.44], [6.5, 7.5, 47.21], [6.03, 9.99, 46.18], [4.01, 8.34, 46.18], [7.08, 10.84, 44.97], [5.01, 9.17, 44.91], [6.07, 10.02, 43.71], [8.08, 11.68, 43.71], [8.56, 9.17, 42.68], [5.01, 9.17, 41.44], [7.51, 8.32, 40.41], [5.5, 6.66, 40.41], [5.59, 12.52, 39.2], [6.5, 7.5, 39.15], [7.55, 8.35, 37.94], [2.46, 10.0, 37.94], [7.07, 10.84, 36.91], [6.5, 7.49, 35.68], [6.02, 10.0, 34.65], [4.01, 8.35, 34.67], [7.1, 10.82, 33.45], [5.02, 9.16, 33.4], [6.1, 9.98, 32.2], [8.1, 11.64, 32.19], [5.61, 12.51, 31.38], [9.15, 12.5, 52.76], [4.53, 11.67, 51.92], [2.54, 9.99, 51.92], [7.4, 2.48, 50.72], [3.53, 10.84, 50.66], [4.59, 11.68, 49.46], [6.59, 13.35, 49.46], [1.79, 0.8, 48.44], [3.53, 10.84, 47.21], [3.05, 13.34, 46.18], [8.14, 11.68, 46.18], [1.78, 0.81, 44.97], [9.15, 12.52, 44.91], [3.1, 13.36, 43.71], [2.79, 1.64, 43.71], [5.59, 12.52, 42.68], [9.14, 12.51, 41.44], [4.54, 11.67, 40.41], [2.52, 10.01, 40.41], [7.4, 2.48, 39.2], [3.53, 10.84, 39.15], [4.58, 11.69, 37.94], [6.6, 13.35, 37.94], [1.78, 0.81, 36.91], [3.53, 10.85, 35.67], [3.03, 13.36, 34.64], [8.15, 11.68, 34.64], [1.76, 0.84, 33.44], [9.14, 12.51, 33.37], [3.09, 13.37, 32.18], [2.75, 1.68, 32.18], [7.31, 2.43, 31.24], [3.85, 2.47, 52.76], [6.34, 1.64, 51.92], [6.67, 13.33, 51.92], [4.43, 5.82, 50.72], [5.34, 0.8, 50.66], [6.4, 1.65, 49.46], [1.3, 3.31, 49.46], [5.92, 4.15, 48.44], [5.34, 0.81, 47.21], [4.86, 3.31, 46.18], [2.85, 1.65, 46.18], [5.92, 4.15, 44.97], [3.85, 2.48, 44.91], [4.91, 3.33, 43.71], [6.92, 4.99, 43.71], [7.4, 2.48, 42.68], [3.85, 2.48, 41.44], [6.35, 1.63, 40.41], [6.66, 13.35, 40.41], [4.43, 5.83, 39.2], [5.34, 0.81, 39.15], [6.39, 1.66, 37.94], [1.3, 3.32, 37.94], [5.91, 4.15, 36.91], [5.33, 0.81, 35.67], [4.84, 3.31, 34.64], [2.82, 1.67, 34.64], [5.93, 4.13, 33.45], [3.83, 2.5, 33.37], [4.91, 3.33, 32.19], [6.96, 4.94, 32.19], [4.5, 5.88, 31.35], [7.98, 5.81, 52.76], [3.37, 4.98, 51.92], [1.38, 3.3, 51.92], [8.57, 9.16, 50.72], [2.37, 4.15, 50.66], [3.43, 4.99, 49.46], [5.43, 6.66, 49.46], [2.95, 7.49, 48.44], [2.36, 4.15, 47.21], [1.89, 6.65, 46.18], [6.98, 4.99, 46.18], [2.95, 7.5, 44.97], [7.98, 5.83, 44.91], [1.94, 6.67, 43.71], [3.95, 8.33, 43.71], [4.43, 5.83, 42.68], [7.98, 5.82, 41.44], [3.38, 4.98, 40.41], [1.36, 3.32, 40.41], [8.56, 9.17, 39.2], [2.37, 4.15, 39.15], [3.42, 5.0, 37.94], [5.44, 6.66, 37.94], [2.94, 7.5, 36.91], [2.37, 4.15, 35.68], [1.89, 6.64, 34.66], [6.98, 4.98, 34.65], [2.96, 7.48, 33.48], [8.01, 5.79, 33.39], [1.99, 6.61, 32.21], [3.96, 8.32, 32.22], [8.6, 9.1, 31.37]], "largest_force_eV_per_A": 0.042}, "notes_on_the_results": {"warnings": ["r²SCAN all but closes CuInSe₂'s gap, so its edges are less sure.", "In r²SCAN's narrower gaps the two crystals' bands overlap, so charge that passes between them may make the offsets too small."]}, "run_times": ["structure search with the learned potential PET-MAD and D3 (216 atoms): 492 s on 16 vCPUs (AMD EPYC).", "r²SCAN+rVV10 potentials and edges of a bulk crystal in our DFT code, 2 runs (8 atoms): 5 to 10 s each on 16 vCPUs (AMD EPYC).", "HSE06 band edges of a bulk crystal in our DFT code, 2 runs (8 atoms): 12 to 13 s each on 16 vCPUs (AMD EPYC).", "r²SCAN+rVV10 relaxation of a slab in our DFT code, 3 runs (88 to 216 atoms): 146 to 2,115 s each on 16 vCPUs (AMD EPYC, Intel Xeon).", "r²SCAN+rVV10 single point of a slab in our DFT code, 3 runs (88 to 216 atoms): 130 to 1,145 s each on 16 vCPUs (AMD EPYC)."]}